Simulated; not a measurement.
{"formula": "PdNb4S8", "space_group": "P6_3/mmc", "property": "Bader charges", "method": {"name": "r²SCAN, with Bader's analysis of the density", "program": "our DFT code", "known_error": "In our tests on over 100 crystals, our DFT code's and VASP's mean charges of an element differed by 0.01 e in the median, and by about 0.3 e at most, in perchlorates, where our DFT code's match a calculation with all the electrons."}, "notes": ["A Bader charge is not an oxidation state: in a salt it's usually smaller, and in an alloy it also counts how the atoms share the space.", "Our own script averages the atoms' charges, and gives any maximum of the density on a bond between two like atoms of a non-metal or metalloid to those atoms.", "Electrons between the atoms, as in an electride, count as an atom's unless the density has a maximum there."], "values": {"mean_charges_e": {"Pd": 0.45, "Nb": 1.63, "S": -0.87}, "mean_basin_volumes_Å3": {"Pd": 15.4, "Nb": 12.9, "S": 21.7}}, "structure": {"cell": {"a": 6.725, "c": 12.272}, "sites": [["Pd", "2a", 0, 0, 0], ["Nb", "2b", 0, 0, 0.25], ["Nb", "6h", 0.4924, 0.9848, 0.25], ["S", "4f", "1/3", "2/3", 0.1181], ["S", "12k", 0.1685, 0.337, 0.6261]], "relaxed_in": "r²SCAN", "starting_structure": "a guess, made by putting other elements into another crystal's structure, and relaxing or resizing it with learned potentials"}, "ground_state": {"method": "r²SCAN", "program": "our DFT code", "energy_above_hull_meV_per_atom": 0, "magnetic_order": "none"}, "run_times": {"this_property": ["Our DFT code, r²SCAN single point with Bader charges (26 atoms, 256 k-points): 27 s on 16 vCPUs (AMD EPYC)."]}}